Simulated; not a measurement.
{"material": "I-42d SiO₂(001) on Pm-3m RbCaF₃(100)", "family": "junctions of semiconductors and insulators", "design": {"substrate": "RbCaF3", "film": "SiO2 I-42d", "fit": 1}, "method": "One abrupt interface between two stoichiometric slabs in vacuum, at 0 K, with the film strained to the substrate. Indices are on the axes of each space group's standard setting. Each crystal was relaxed beforehand in r²SCAN+rVV10 in VASP. The learned potential PET-MAD ranked its faces and endings, and with D3 chose the arrangement, and but for magnetic metals and some other magnets set the film's thinning and inner displacements and each slab's far face, which DFT holds as they are. r²SCAN+rVV10 in our DFT code (PAW, 480 eV, dipole correction) relaxed up to 6 Å on each side of the interface, and the same atoms of each slab alone, for up to three pairs of endings. The values are those of the pair with the highest work of separation less the cost of its two cuts, which is the potential's less what the bare slabs gain in DFT. That pair's bare film is then compared, by its shape, with a table, made once beforehand, of the substrates that this library's calculations relaxed for the same cut of its face. Here the most like of them lies clearly above the lowest in a cell that tiles this one, of those with no more paired anions. So the film is also started from that lowest slab, strained to fit, and relaxed and run in the same way as the search's. It ends 0.98 J/m² lower, so the work of separation, the film's bare levels and the dipole are that film's. The field that carries the film's band edges to the interface in the joined cell is still fitted with the search's own film. Band edges are those of the unstrained bulk crystals in HSE06, plus any spin–orbit shift, lined up by the atoms' potentials in each slab's middle, and followed to the interface along any field there. The spin–orbit shifts of RbCaF₃ are from r²SCAN in VASP.", "check_against_measurements": {"summary": "The valence offsets were compared with published measurements on 103 pairs, whatever face was measured, and the conduction offsets on 40, many of them derived from measured gaps. They were 0.91 and 0.93 eV off (root mean square). Half of the valence offsets were within 0.38 eV, but 19 missed by over 1 eV, and the worst by 3.9 eV. Sorted afterwards, those with a face that is said to be made neutral by a partly filled plane, or with a warning of a field, did no better than predicting no change, and those with a gap of over 6 eV were about 1.2 eV off. The work and the dipole are unchecked. About a fifth of the library was added after this comparison: most of its magnets, ordered alloys and semimetals, every crystal of over 24 atoms, and those with Pr, Nd or a noble gas.", "properties": {"valence offset": {"bar": "missed, with a mean error in a change of 0.92 eV, against a bar of 0.35 and 1.76 for predicting no change", "least_change_taken_as_resolved": "0.95 eV"}, "conduction offset": {"bar": "missed, with a mean error in a change of 0.70 eV, against a bar of 0.35 and 1.42 for predicting no change", "least_change_taken_as_resolved": "0.95 eV"}}}, "known_limit": "Our DFT code often warns that a k-mesh, which is shifted off Γ, lacks the crystal's symmetry. For 107 bulk crystals with that warning, the HSE06 gaps were within 0.1 eV of VASP's. Its effect on the slabs is untested.", "warnings": ["Nothing tests how far the two crystals would react in time, or whether this interface could be grown. Other faces, endings or oxygen contents can give very different values."], "caution": "Some of these results are doubtful; see the notes after them.", "substrate": {"formula": "RbCaF3", "space_group": "Pm-3m", "lattice_lengths_A": [4.438, 4.438, 4.438], "face": "(100)", "cells_in_the_ending": 1, "outer_planes_before_relaxing": "CaF₂, RbF at 2.2 Å", "on_the_relaxed_bare_face": "each element's outermost atom lies at a depth of 0.0 Å for F, 0.0 Å for Ca and 2.1 Å for Rb", "hse06_gap_eV": 8.72, "r2scan_rvv10_gap_without_spin_orbit_coupling_eV": 7.38, "spin_orbit_coupling_included": true, "bare_ionisation_energy_eV": 8.13, "bare_electron_affinity_eV": -0.58}, "film": {"formula": "SiO2", "space_group": "I-42d", "lattice_lengths_A": [4.886, 4.886, 7.298], "face": "(001)", "cells_in_the_ending": 1, "outer_planes_before_relaxing": "O, Si at 0.9 Å, O₂ at 1.8 Å, Si at 2.7 Å (the cut goes through a plane of O₂, and leaves it partly filled, with O)", "on_the_relaxed_bare_face": "each element's outermost atom lies at a depth of 0.0 Å for O and 1.1 Å for Si", "note": "The lattice lengths are the unstrained crystal's, and the bare levels the strained film's.", "hse06_gap_eV": 7.83, "r2scan_rvv10_gap_without_spin_orbit_coupling_eV": 6.53, "spin_orbit_coupling_included": false, "bare_ionisation_energy_eV": 9.83, "bare_electron_affinity_eV": 2.01}, "fit": "4 cells of SiO₂(001) on 5 of RbCaF₃(100), with [100] along [012], in 98.5 Å² and 245 atoms; the film is strained by +1.6% and +1.6% in the plane and −1.2% along its normal", "values": {"valence_offset_eV": -0.19, "conduction_offset_eV": -1.08, "work_of_separation_J_per_m2": 0.57, "shortest_distance_across_A": 1.61, "interface_dipole_eV": 1.51, "alignment": "staggered (type II), with the lower conduction edge in SiO₂ and the higher valence edge in RbCaF₃"}, "standard_errors": {}, "definitions": {"valence_offset_eV": "The film's valence edge less the substrate's.", "conduction_offset_eV": "The film's conduction edge less the substrate's.", "work_of_separation_J_per_m2": "The energy to part the interface into two relaxed slabs, with the film still strained.", "shortest_distance_across_A": "The shortest distance between an atom of the substrate and one of the film.", "interface_dipole_eV": "How far joining raises the film's levels against the substrate's, from where a common vacuum level puts them."}, "search": ["the learned potential PET-MAD, with D3's dispersion, relaxed 32 placings of 2 pairs of endings, and has a work of separation of 1.56 J/m² for this one, against its own bare slabs", "RbCaF₃ ends, before relaxing and in one cell of its face, in CaF₂, RbF at 2.2 Å", "SiO₂ ends, before relaxing and in one cell of its face, in O, Si at 0.9 Å, O₂ at 1.8 Å, Si at 2.7 Å (the cut goes through a plane of O₂, and leaves it partly filled, with O)"], "other_endings": ["with RbCaF₃ ending in RbF, CaF₂ at 2.2 Å, the search's own cells rank 0.15 J/m² behind in the same DFT, and that pair was taken no further"], "bonding": "shortest distance across 1.61 Å (Si–F, the film's atom first); contacts within 1.17 times their covalent radii and 0.7 Å of both atoms' shortest: Si–F 2.0 per nm² at 1.61 Å, O–Ca 5.1 per nm² at 2.37–2.79 Å", "structure": {"cell_A": [[4.438, 8.875, 0.0], [-8.875, 4.438, 0.0], [0.0, 0.0, 53.76]], "symbols": "Rb F Ca F F Rb F Ca F F Rb F Ca F F Rb F Ca F F Rb F Ca F F Rb F Ca F F Rb F Ca F F Rb F Ca F F Rb F Ca F F Rb F Ca F F Rb F Ca F F Rb F Ca F F Rb F Ca F F Rb F Ca F F Rb F Ca F F Rb F Ca F F Rb F Ca F F Rb F Ca F F Rb F Ca F F Rb F Ca F F Rb F Ca F F Rb F Ca F F Rb F Ca F F Rb F Ca F F Rb F Ca F F O Si O O Si O O Si O O Si O O Si O O Si O O Si O O Si O O Si O O Si O O Si O O Si O O Si O O Si O O Si O O Si O O Si O O Si O O Si O O Si O O Si O O Si O O Si O O Si O O Si O O Si O O Si O O Si O O Si O O Si O O Si O O Si O O Si O O Si O O Si O O Si O O Si O O Si O O Si O O Si O", "substrate_atoms": 125, "positions_from_the_learned_potential_A": [[-4.44, 4.44, 7.54], [-2.22, 6.66, 7.33], [-2.22, 6.65, 9.53], [-4.44, 6.65, 9.56], [-2.22, 4.44, 9.57], [-4.44, 4.43, 11.79], [-2.22, 6.66, 11.76], [-2.22, 6.66, 13.98], [-4.44, 6.66, 13.98], [-2.22, 4.44, 13.98], [-4.44, 4.44, 16.2], [-2.22, 6.66, 16.2], [-2.22, 6.66, 18.41], [-4.44, 6.66, 18.41], [-2.22, 4.44, 18.41], [-4.44, 4.44, 20.63], [-2.22, 6.66, 20.63], [-2.22, 6.66, 22.85], [-4.44, 6.66, 22.85], [-2.22, 4.44, 22.85], [-4.59, 4.29, 24.98], [-2.09, 6.97, 25.08], [-2.02, 6.12, 27.13], [-4.19, 6.65, 26.99], [-2.01, 4.22, 26.08], [-4.44, 8.87, 7.54], [-2.22, 11.1, 7.33], [-2.22, 11.09, 9.53], [-4.44, 11.09, 9.56], [-2.22, 8.88, 9.57], [-4.44, 8.87, 11.79], [-2.22, 11.1, 11.76], [-2.22, 11.09, 13.98], [-4.44, 11.09, 13.98], [-2.22, 8.88, 13.98], [-4.44, 8.88, 16.2], [-2.22, 11.09, 16.2], [-2.22, 11.09, 18.41], [-4.44, 11.09, 18.41], [-2.22, 8.88, 18.41], [-4.44, 8.88, 20.63], [-2.22, 11.09, 20.63], [-2.22, 11.09, 22.85], [-4.44, 11.09, 22.85], [-2.22, 8.88, 22.85], [-4.36, 8.73, 24.88], [-2.02, 10.96, 25.1], [-2.6, 11.3, 27.28], [-4.48, 10.98, 26.17], [-1.74, 8.64, 28.2], [4.44, 8.87, 7.54], [-6.66, 6.66, 7.33], [-6.66, 6.65, 9.53], [-0.0, 2.21, 9.56], [-6.66, 4.44, 9.57], [4.43, 8.87, 11.79], [-6.66, 6.66, 11.76], [-6.66, 6.66, 13.98], [-0.0, 2.22, 13.98], [-6.66, 4.44, 13.98], [0.0, 0.0, 16.2], [-6.66, 6.66, 16.2], [-6.66, 6.66, 18.41], [-0.0, 2.22, 18.41], [-6.66, 4.44, 18.41], [0.0, 0.0, 20.63], [-6.66, 6.66, 20.63], [-6.66, 6.66, 22.85], [-0.0, 2.22, 22.85], [-6.66, 4.44, 22.85], [-0.17, 0.1, 24.98], [-6.74, 6.76, 25.11], [-6.32, 6.71, 27.26], [0.49, 1.86, 28.42], [-6.74, 4.56, 26.98], [-0.0, 4.44, 7.54], [2.22, 6.66, 7.33], [2.21, 6.65, 9.53], [-0.0, 6.65, 9.56], [2.21, 4.44, 9.57], [-0.01, 4.43, 11.79], [2.22, 6.66, 11.76], [2.22, 6.66, 13.98], [0.0, 6.66, 13.98], [2.22, 4.44, 13.98], [-0.0, 4.44, 16.2], [2.22, 6.66, 16.2], [2.22, 6.66, 18.41], [0.0, 6.66, 18.41], [2.22, 4.44, 18.41], [-0.0, 4.44, 20.63], [2.22, 6.66, 20.63], [2.22, 6.66, 22.85], [0.0, 6.66, 22.85], [2.22, 4.44, 22.85], [0.34, 4.6, 24.96], [1.97, 6.85, 25.06], [2.42, 6.77, 27.28], [0.13, 6.55, 27.29], [-6.54, 8.88, 27.2], [-0.0, 8.87, 7.54], [-2.22, 2.22, 7.33], [-2.22, 2.22, 9.53], [-0.0, 11.09, 9.56], [2.21, 8.88, 9.57], [-0.01, 8.87, 11.79], [-2.22, 2.22, 11.76], [-2.22, 2.22, 13.98], [-0.0, 11.09, 13.98], [2.22, 8.88, 13.98], [-0.0, 8.88, 16.2], [-2.22, 2.22, 16.2], [-2.22, 2.22, 18.41], [-0.0, 11.09, 18.41], [2.22, 8.88, 18.41], [-0.0, 8.88, 20.63], [-2.22, 2.22, 20.63], [-2.22, 2.22, 22.85], [-0.0, 11.09, 22.85], [2.22, 8.88, 22.85], [0.0, 8.87, 25.1], [-2.4, 1.86, 25.09], [-2.61, 2.43, 27.29], [-0.34, 11.14, 27.34], [2.35, 9.11, 27.39], [0.02, 6.3, 46.43], [0.96, 7.13, 45.59], [2.46, 6.74, 45.22], [-1.63, 4.03, 44.77], [-3.02, 4.52, 44.1], [1.55, 3.78, 43.5], [-1.14, 7.89, 42.93], [-2.17, 6.82, 42.31], [-1.4, 5.75, 41.39], [1.21, 5.46, 41.45], [-0.07, 5.59, 40.49], [0.03, 6.93, 39.59], [-0.17, 4.26, 39.59], [1.04, 7.81, 38.69], [1.92, 6.8, 37.78], [-2.06, 4.38, 37.79], [-3.4, 4.48, 36.88], [1.14, 3.6, 35.98], [-1.28, 7.58, 35.98], [-2.29, 6.7, 35.08], [-1.33, 5.86, 34.1], [1.31, 5.53, 34.2], [-0.0, 5.48, 33.26], [0.3, 6.41, 31.97], [-0.24, 3.96, 32.77], [0.97, 7.66, 31.19], [2.15, 7.3, 30.14], [-2.29, 4.7, 31.3], [-3.0, 5.21, 29.93], [-2.48, 6.79, 29.75], [-2.2, 1.86, 46.43], [-1.26, 2.69, 45.59], [0.25, 2.3, 45.22], [0.59, 8.46, 44.77], [-0.8, 8.96, 44.1], [3.76, 8.22, 43.5], [-3.35, 3.46, 42.93], [-4.39, 2.39, 42.31], [0.81, 10.18, 41.39], [-1.01, 1.02, 41.45], [-2.29, 1.15, 40.49], [-2.19, 2.49, 39.59], [2.05, 8.69, 39.59], [-1.18, 3.37, 38.69], [-0.3, 2.37, 37.78], [0.16, 8.82, 37.79], [-1.18, 8.92, 36.88], [3.36, 8.04, 35.98], [-3.5, 3.15, 35.98], [-4.51, 2.26, 35.08], [0.79, 10.08, 34.23], [-1.03, 0.88, 34.07], [2.03, 9.88, 33.23], [-2.28, 2.3, 32.29], [1.65, 8.62, 32.29], [-1.35, 3.46, 31.7], [-0.52, 2.9, 30.43], [-0.28, 8.3, 30.35], [-1.77, 8.23, 29.77], [-2.59, 4.4, 28.65], [-4.42, 8.52, 46.43], [-3.47, 9.35, 45.59], [-1.97, 8.96, 45.22], [-6.07, 6.24, 44.77], [-7.46, 6.74, 44.1], [-2.89, 6.0, 43.5], [-5.57, 10.11, 42.93], [2.27, 4.61, 42.31], [-5.84, 7.96, 41.39], [-3.23, 7.67, 41.45], [-4.51, 7.81, 40.49], [-4.41, 9.15, 39.59], [-4.61, 6.48, 39.59], [-3.4, 10.03, 38.69], [-2.52, 9.02, 37.78], [-6.5, 6.6, 37.79], [1.04, 2.26, 36.88], [-3.3, 5.82, 35.98], [-5.72, 9.8, 35.98], [2.15, 4.48, 35.08], [-5.89, 7.88, 34.21], [-3.26, 7.57, 34.12], [-4.62, 7.62, 33.27], [-4.45, 8.82, 32.21], [-4.99, 6.28, 32.45], [-3.49, 9.99, 31.68], [-2.67, 9.4, 30.41], [-6.97, 6.22, 30.53], [0.38, 1.65, 30.02], [-4.5, 11.53, 28.69], [-6.64, 4.08, 46.43], [-5.69, 4.91, 45.59], [-4.19, 4.52, 45.22], [-3.85, 10.68, 44.77], [-5.24, 11.18, 44.1], [-0.67, 10.44, 43.5], [-7.79, 5.67, 42.93], [0.05, 0.17, 42.31], [-3.62, 12.4, 41.39], [-5.45, 3.24, 41.45], [-6.73, 3.37, 40.49], [-6.62, 4.71, 39.59], [-2.39, 10.91, 39.59], [-5.62, 5.59, 38.69], [-4.73, 4.59, 37.78], [-4.28, 11.04, 37.79], [3.26, 6.7, 36.88], [-1.08, 10.26, 35.98], [-7.94, 5.37, 35.98], [-0.07, 0.05, 35.08], [-3.55, 12.47, 34.13], [-5.36, 3.28, 34.17], [-2.25, 12.07, 33.26], [-6.42, 4.14, 31.97], [-2.42, 10.53, 32.77], [-5.74, 5.44, 31.3], [-4.63, 5.18, 30.16], [-4.43, 11.24, 31.33], [-5.08, 12.01, 30.06], [-0.36, 0.3, 30.37]], "relaxed_positions_A": [[-4.44, 4.44, 7.54], [-2.22, 6.66, 7.33], [-2.22, 6.65, 9.53], [-4.44, 6.65, 9.56], [-2.22, 4.44, 9.57], [-4.44, 4.43, 11.79], [-2.22, 6.66, 11.76], [-2.22, 6.66, 13.98], [-4.44, 6.66, 13.98], [-2.22, 4.44, 13.98], [-4.44, 4.44, 16.2], [-2.22, 6.66, 16.2], [-2.22, 6.66, 18.41], [-4.44, 6.66, 18.41], [-2.22, 4.44, 18.41], [-4.44, 4.44, 20.63], [-2.22, 6.66, 20.63], [-2.22, 6.66, 22.85], [-4.44, 6.66, 22.85], [-2.22, 4.44, 22.85], [-4.57, 4.3, 24.93], [-2.09, 6.96, 25.08], [-2.02, 6.12, 27.12], [-4.17, 6.7, 27.04], [-2.02, 4.22, 26.08], [-4.44, 8.87, 7.54], [-2.22, 11.1, 7.33], [-2.22, 11.09, 9.53], [-4.44, 11.09, 9.56], [-2.22, 8.88, 9.57], [-4.44, 8.87, 11.79], [-2.22, 11.1, 11.76], [-2.22, 11.09, 13.98], [-4.44, 11.09, 13.98], [-2.22, 8.88, 13.98], [-4.44, 8.88, 16.2], [-2.22, 11.09, 16.2], [-2.22, 11.09, 18.41], [-4.44, 11.09, 18.41], [-2.22, 8.88, 18.41], [-4.44, 8.88, 20.63], [-2.22, 11.09, 20.63], [-2.22, 11.09, 22.85], [-4.44, 11.09, 22.85], [-2.22, 8.88, 22.85], [-4.37, 8.75, 24.85], [-2.01, 10.98, 25.09], [-2.61, 11.33, 27.24], [-4.48, 11.01, 26.15], [-1.72, 8.6, 28.22], [4.44, 8.87, 7.54], [-6.66, 6.66, 7.33], [-6.66, 6.65, 9.53], [-0.0, 2.21, 9.56], [-6.66, 4.44, 9.57], [4.43, 8.87, 11.79], [-6.66, 6.66, 11.76], [-6.66, 6.66, 13.98], [0.0, 2.22, 13.98], [-6.66, 4.44, 13.98], [0.0, 0.0, 16.2], [-6.66, 6.66, 16.2], [-6.66, 6.66, 18.41], [0.0, 2.22, 18.41], [-6.66, 4.44, 18.41], [0.0, 0.0, 20.63], [-6.66, 6.66, 20.63], [-6.66, 6.66, 22.85], [0.0, 2.22, 22.85], [-6.66, 4.44, 22.85], [-0.17, 0.1, 24.94], [-6.71, 6.77, 25.09], [-6.3, 6.74, 27.24], [0.53, 1.83, 28.43], [-6.73, 4.59, 26.95], [-0.0, 4.44, 7.54], [2.22, 6.66, 7.33], [2.21, 6.65, 9.53], [-0.0, 6.65, 9.56], [2.21, 4.44, 9.57], [-0.01, 4.43, 11.79], [2.22, 6.66, 11.76], [2.22, 6.66, 13.98], [0.0, 6.66, 13.98], [2.22, 4.44, 13.98], [0.0, 4.44, 16.2], [2.22, 6.66, 16.2], [2.22, 6.66, 18.41], [0.0, 6.66, 18.41], [2.22, 4.44, 18.41], [0.0, 4.44, 20.63], [2.22, 6.66, 20.63], [2.22, 6.66, 22.85], [0.0, 6.66, 22.85], [2.22, 4.44, 22.85], [0.31, 4.6, 24.92], [1.96, 6.84, 25.05], [2.42, 6.77, 27.25], [0.13, 6.56, 27.31], [-6.54, 8.9, 27.17], [-0.0, 8.87, 7.54], [-2.22, 2.22, 7.33], [-2.22, 2.22, 9.53], [-0.0, 11.09, 9.56], [2.21, 8.88, 9.57], [-0.01, 8.87, 11.79], [-2.22, 2.22, 11.76], [-2.22, 2.22, 13.98], [0.0, 11.09, 13.98], [2.22, 8.88, 13.98], [0.0, 8.88, 16.2], [-2.22, 2.22, 16.2], [-2.22, 2.22, 18.41], [0.0, 11.09, 18.41], [2.22, 8.88, 18.41], [0.0, 8.88, 20.63], [-2.22, 2.22, 20.63], [-2.22, 2.22, 22.85], [0.0, 11.09, 22.85], [2.22, 8.88, 22.85], [-0.01, 8.87, 25.07], [-2.41, 1.87, 25.09], [-2.63, 2.41, 27.27], [-0.35, 11.12, 27.34], [2.35, 9.11, 27.4], [0.01, 6.3, 46.44], [0.96, 7.12, 45.6], [2.46, 6.73, 45.22], [-1.63, 4.02, 44.77], [-3.03, 4.51, 44.11], [1.54, 3.78, 43.5], [-1.14, 7.89, 42.94], [-2.17, 6.82, 42.31], [-1.41, 5.74, 41.39], [1.21, 5.45, 41.46], [-0.07, 5.59, 40.49], [0.03, 6.92, 39.59], [-0.18, 4.25, 39.59], [1.04, 7.81, 38.69], [1.92, 6.8, 37.79], [-2.07, 4.38, 37.79], [-3.4, 4.48, 36.89], [1.14, 3.59, 35.99], [-1.28, 7.58, 35.99], [-2.29, 6.7, 35.09], [-1.33, 5.86, 34.1], [1.3, 5.52, 34.2], [-0.01, 5.46, 33.27], [0.3, 6.38, 31.97], [-0.25, 3.94, 32.79], [0.97, 7.64, 31.21], [2.15, 7.31, 30.15], [-2.29, 4.68, 31.31], [-3.0, 5.2, 29.93], [-2.49, 6.79, 29.8], [-2.2, 1.86, 46.44], [-1.26, 2.68, 45.6], [0.24, 2.3, 45.22], [0.59, 8.46, 44.77], [-0.81, 8.95, 44.11], [3.76, 8.22, 43.5], [-3.36, 3.45, 42.94], [-4.39, 2.38, 42.31], [0.81, 10.18, 41.39], [-1.01, 1.01, 41.46], [-2.29, 1.15, 40.49], [-2.19, 2.48, 39.59], [2.04, 8.69, 39.59], [-1.18, 3.37, 38.69], [-0.3, 2.36, 37.79], [0.15, 8.81, 37.79], [-1.18, 8.92, 36.89], [3.36, 8.03, 35.99], [-3.5, 3.14, 35.99], [-4.51, 2.26, 35.09], [0.79, 10.08, 34.24], [-1.03, 0.87, 34.08], [2.03, 9.87, 33.24], [-2.28, 2.28, 32.28], [1.64, 8.59, 32.33], [-1.35, 3.45, 31.7], [-0.52, 2.9, 30.43], [-0.28, 8.3, 30.39], [-1.77, 8.22, 29.78], [-2.6, 4.4, 28.65], [-4.42, 8.52, 46.44], [-3.48, 9.34, 45.6], [-1.97, 8.95, 45.22], [-6.07, 6.24, 44.77], [-7.46, 6.73, 44.11], [-2.89, 6.0, 43.5], [-5.58, 10.11, 42.94], [2.27, 4.6, 42.31], [-5.84, 7.96, 41.39], [-3.23, 7.67, 41.46], [-4.51, 7.81, 40.49], [-4.41, 9.14, 39.59], [-4.61, 6.47, 39.59], [-3.4, 10.02, 38.69], [-2.52, 9.02, 37.79], [-6.5, 6.59, 37.79], [1.04, 2.26, 36.89], [-3.3, 5.81, 35.99], [-5.72, 9.8, 35.99], [2.15, 4.48, 35.09], [-5.88, 7.88, 34.21], [-3.26, 7.57, 34.13], [-4.62, 7.62, 33.27], [-4.44, 8.81, 32.21], [-4.99, 6.26, 32.49], [-3.49, 9.98, 31.67], [-2.67, 9.4, 30.4], [-6.97, 6.22, 30.58], [0.39, 1.64, 30.03], [-4.5, 11.52, 28.69], [-6.64, 4.08, 46.44], [-5.7, 4.9, 45.6], [-4.19, 4.52, 45.22], [-3.85, 10.68, 44.77], [-5.24, 11.17, 44.11], [-0.67, 10.44, 43.5], [-7.79, 5.67, 42.94], [0.05, 0.16, 42.31], [-3.62, 12.4, 41.39], [-5.45, 3.23, 41.46], [-6.73, 3.37, 40.49], [-6.63, 4.7, 39.59], [-2.39, 10.91, 39.59], [-5.62, 5.59, 38.69], [-4.74, 4.58, 37.79], [-4.28, 11.03, 37.79], [3.26, 6.7, 36.89], [-1.08, 10.25, 35.99], [-7.94, 5.36, 35.99], [-0.07, 0.04, 35.09], [-3.55, 12.46, 34.14], [-5.36, 3.27, 34.18], [-2.25, 12.05, 33.27], [-6.42, 4.12, 31.97], [-2.43, 10.52, 32.78], [-5.73, 5.43, 31.32], [-4.63, 5.18, 30.18], [-4.43, 11.23, 31.33], [-5.08, 12.01, 30.05], [-0.35, 0.29, 30.38]], "largest_force_eV_per_A": 0.068}, "notes_on_the_results": {"warnings": ["SiO₂'s bare levels, and so the dipole, are those of its partly filled plane, and may be far from a real surface's. So may the line-up, where the crystals hardly bond.", "The joined cell has rearranged, moving an atom of F in RbCaF₃ by 1.3 Å and an atom of O in SiO₂ by 2.2 Å, and another search could end elsewhere.", "The crystals have begun to react or mix, and the values include that. These atoms have lost at least half of their shortest bonds to their own crystal, and are bonded to the other: 2 F of RbCaF₃ (from Ca to Si).", "Alone, the slab of SiO₂ has rearranged, moving an atom of O by 2.5 Å. Its bare levels are that slab's, and the work is measured against it.", "The joined cell is the search's own, and wasn't started again from the lower bare film, so it may not be the lowest. A lower one would have a higher work, and could have another line-up and dipole.", "The comparison with measurements had each search's own bare slabs and joined cell, so it doesn't test a work that is found this way."]}, "run_times": ["structure search with the learned potential PET-MAD and D3 (245 atoms): 667 s on 16 vCPUs (AMD EPYC).", "r²SCAN+rVV10 potentials and edges of a bulk crystal in our DFT code, 2 runs (5 to 6 atoms): 3 to 6 s each on 16 vCPUs (AMD EPYC).", "HSE06 band edges of a bulk crystal in our DFT code, 2 runs (5 to 6 atoms): 7 to 8 s each on 16 vCPUs (AMD EPYC, Intel Xeon).", "r²SCAN+rVV10 relaxation of a slab in our DFT code, 5 runs (120 to 245 atoms): 87 to 464 s each on 16 vCPUs (AMD EPYC).", "r²SCAN+rVV10 single point of a slab in our DFT code, 5 runs (120 to 245 atoms): 36 to 146 s each on 16 vCPUs (AMD EPYC).", "r²SCAN+rVV10 relaxation of the film that starts from the table's slab in our DFT code (120 atoms): 208 s on 16 vCPUs (Intel Xeon).", "r²SCAN+rVV10 single point of the film that starts from the table's slab in our DFT code (120 atoms): 86 s on 16 vCPUs (Intel Xeon).", "HSE06 band edges of RbCaF₃, at listed points and over the zone, in our DFT code (5 atoms): 22 s on 16 vCPUs (Intel Xeon).", "HSE06 band edges of SiO₂, at listed points and over the zone, in our DFT code (6 atoms): 9 s on 16 vCPUs (AMD EPYC)."]}